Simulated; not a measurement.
{"material": "Fm-3m PbS(100) on I-42m Ag₂BaGeS₄(001)", "family": "junctions of semiconductors and insulators", "design": {"substrate": "Ag2BaGeS4", "film": "PbS", "fit": 1}, "method": "One abrupt interface between two stoichiometric slabs in vacuum, at 0 K, with the film strained to the substrate. Indices are on the axes of each space group's standard setting. Each crystal was relaxed beforehand in r²SCAN+rVV10 in VASP. The learned potential PET-MAD ranked its faces and endings, and with D3 chose the arrangement, and but for magnetic metals and some other magnets set the film's thinning and inner displacements and each slab's far face, which DFT holds as they are. r²SCAN+rVV10 in our DFT code (PAW, 480 eV, dipole correction) relaxed up to 6 Å on each side of the interface, and the same atoms of each slab alone, for up to three pairs of endings. The values are those of the pair with the highest work of separation less the cost of its two cuts, which is the potential's. Band edges are those of the unstrained bulk crystals in HSE06, plus any spin–orbit shift, lined up by the atoms' potentials in each slab's middle, and followed to the interface along any field there. The spin–orbit shifts of PbS are HSE06's own, on that build. They're how far the whole zone's edges move, against the mean potential, when the coupling is turned on. The spin–orbit shifts of Ag₂BaGeS₄ are from r²SCAN in VASP. For Ag₂BaGeS₄, VASP's first run ended with a residual of over 0.02 in its density, so the shifts are a second's, which left the kinetic energy's density unmixed.", "check_against_measurements": {"summary": "The valence offsets were compared with published measurements on 103 pairs, whatever face was measured, and the conduction offsets on 40, many of them derived from measured gaps. They were 0.91 and 0.93 eV off (root mean square). Half of the valence offsets were within 0.38 eV, but 19 missed by over 1 eV, and the worst by 3.9 eV. Sorted afterwards, those with a face that is said to be made neutral by a partly filled plane, or with a warning of a field, did no better than predicting no change, and those with a gap of over 6 eV were about 1.2 eV off. The work and the dipole are unchecked. About a fifth of the library was added after this comparison: most of its magnets, ordered alloys and semimetals, every crystal of over 24 atoms, and those with Pr, Nd or a noble gas.", "properties": {"valence offset": {"bar": "missed, with a mean error in a change of 0.92 eV, against a bar of 0.35 and 1.76 for predicting no change", "least_change_taken_as_resolved": "0.95 eV"}, "conduction offset": {"bar": "missed, with a mean error in a change of 0.70 eV, against a bar of 0.35 and 1.42 for predicting no change", "least_change_taken_as_resolved": "0.95 eV"}}}, "known_limit": "Our DFT code often warns that a k-mesh, which is shifted off Γ, lacks the crystal's symmetry. For 107 bulk crystals with that warning, the HSE06 gaps were within 0.1 eV of VASP's. Its effect on the slabs is untested.", "warnings": ["Nothing tests how far the two crystals would react in time, or whether this interface could be grown. Other faces, endings or oxygen contents can give very different values."], "caution": "Some of these results are doubtful; see the notes after them.", "substrate": {"formula": "Ag2BaGeS4", "space_group": "I-42m", "lattice_lengths_A": [6.813, 6.813, 8.001], "face": "(001)", "cells_in_the_ending": 1, "outer_planes_before_relaxing": "Ag, S₂ at 0.7 Å, BaGe at 2.0 Å (the cut goes through a plane of Ag₂, and leaves it partly filled, with Ag)", "on_the_relaxed_bare_face": "each element's outermost atom lies at a depth of 0.0 Å for S, 0.1 Å for Ag, 1.2 Å for Ge and 1.4 Å for Ba", "hse06_gap_eV": 1.63, "r2scan_rvv10_gap_without_spin_orbit_coupling_eV": 0.98, "spin_orbit_coupling_included": true, "bare_ionisation_energy_eV": 5.38, "bare_electron_affinity_eV": 3.75}, "film": {"formula": "PbS", "space_group": "Fm-3m", "lattice_lengths_A": [5.944, 5.944, 5.944], "face": "(100)", "cells_in_the_ending": 1, "outer_planes_before_relaxing": "PbS, PbS at 3.0 Å", "on_the_relaxed_bare_face": "each element's outermost atom lies at a depth of 0.0 Å for Pb and 0.0 Å for S", "note": "The lattice lengths are the unstrained crystal's, and the bare levels the strained film's.", "hse06_gap_eV": 0.3, "r2scan_rvv10_gap_without_spin_orbit_coupling_eV": 0.59, "spin_orbit_coupling_included": true, "bare_ionisation_energy_eV": 4.52, "bare_electron_affinity_eV": 4.22}, "fit": "5 cells of PbS(100) on 2 of Ag₂BaGeS₄(001), with [031] along [1-10], in 92.8 Å² and 176 atoms; the film is strained by +2.5% and +2.5% in the plane and −0.6% along its normal", "values": {"valence_offset_eV": 0.53, "conduction_offset_eV": -0.8, "work_of_separation_J_per_m2": 0.39, "shortest_distance_across_A": 2.81, "interface_dipole_eV": -0.34, "alignment": "straddling (type I), with the lower conduction edge in PbS and the higher valence edge in PbS"}, "standard_errors": {}, "definitions": {"valence_offset_eV": "The film's valence edge less the substrate's.", "conduction_offset_eV": "The film's conduction edge less the substrate's.", "work_of_separation_J_per_m2": "The energy to part the interface into two relaxed slabs, with the film still strained.", "shortest_distance_across_A": "The shortest distance between an atom of the substrate and one of the film.", "interface_dipole_eV": "How far joining raises the film's levels against the substrate's, from where a common vacuum level puts them."}, "search": ["the learned potential PET-MAD, with D3's dispersion, relaxed 32 placings, and has a work of separation of 0.37 J/m² for this one", "Ag₂BaGeS₄ ends, before relaxing and in one cell of its face, in Ag, S₂ at 0.7 Å, BaGe at 2.0 Å (the cut goes through a plane of Ag₂, and leaves it partly filled, with Ag)", "PbS ends, before relaxing and in one cell of its face, in PbS, PbS at 3.0 Å"], "other_endings": [], "bonding": "shortest distance across 2.81 Å (S–Ag, the film's atom first); contacts within 1.17 times their covalent radii and 0.7 Å of both atoms' shortest: S–Ag 2.2 per nm² at 2.81–2.87 Å, Pb–Ag 2.2 per nm² at 3.19–3.20 Å", "structure": {"cell_A": [[6.813, 6.813, 0.0], [-6.813, 6.813, 0.0], [0.0, 0.0, 60.48]], "symbols": "Ag S S Ba Ge S S Ag Ag S S Ba Ge S S Ag Ag S S Ba Ge S S Ag Ag S S Ba Ge S S Ag Ag S S Ba Ge S S Ag Ag S S Ba Ge S S Ag Ag S S Ba Ge S S Ag Ag S S Ba Ge S S Ag Ag S S Ba Ge S S Ag Ag S S Ba Ge S S Ag Ag S S Ba Ge S S Ag Ag S S Ba Ge S S Ag Pb S Pb S Pb S Pb S Pb S Pb S Pb S Pb S Pb S Pb S Pb S Pb S Pb S Pb S Pb S Pb S Pb S Pb S Pb S Pb S Pb S Pb S Pb S Pb S Pb S Pb S Pb S Pb S Pb S Pb S Pb S Pb S Pb S Pb S Pb S Pb S Pb S Pb S Pb S Pb S", "substrate_atoms": 96, "positions_from_the_learned_potential_A": [[-0.01, 3.42, 7.28], [-1.28, 12.24, 7.18], [1.26, 1.41, 7.19], [3.41, 3.41, 8.62], [-0.01, 0.01, 8.36], [-1.31, 8.07, 9.69], [1.31, 5.57, 9.67], [-3.41, 6.81, 10.49], [-0.0, 10.23, 10.38], [2.09, 2.12, 11.26], [-2.1, 11.51, 11.26], [0.0, 0.0, 12.49], [3.41, 3.41, 12.49], [2.11, 4.7, 13.74], [-2.11, 8.93, 13.74], [0.0, 3.41, 14.49], [-3.41, 6.81, 14.49], [5.52, 5.52, 15.24], [1.29, 1.29, 15.24], [3.41, 3.41, 16.49], [0.0, 0.0, 16.49], [-1.29, 8.11, 17.74], [1.29, 5.52, 17.74], [-3.41, 6.81, 18.49], [0.0, 3.41, 18.49], [2.11, 2.11, 19.24], [-2.11, 11.51, 19.24], [0.0, 0.0, 20.49], [3.41, 3.41, 20.49], [2.11, 4.7, 21.75], [-2.11, 8.93, 21.75], [0.0, 3.41, 22.49], [-3.41, 6.81, 22.49], [5.52, 5.52, 23.24], [1.29, 1.29, 23.24], [3.41, 3.41, 24.5], [0.0, 0.0, 24.5], [-1.3, 8.09, 25.76], [1.3, 5.53, 25.76], [-3.4, 6.79, 26.69], [-0.02, 3.42, 26.39], [2.09, 2.13, 27.24], [-2.08, 11.48, 27.24], [-6.81, 6.81, 28.36], [-3.4, 10.21, 28.5], [2.15, 4.72, 29.76], [-2.13, 8.88, 29.74], [-3.55, 6.93, 30.11], [-0.01, 10.23, 7.28], [-1.28, 5.43, 7.18], [1.26, 8.23, 7.19], [-3.41, 3.41, 8.62], [-0.01, 6.82, 8.36], [5.5, 8.07, 9.69], [-5.5, 5.57, 9.67], [3.4, 6.81, 10.49], [-0.0, 3.41, 10.38], [2.09, 8.93, 11.26], [-2.1, 4.7, 11.26], [0.0, 6.81, 12.49], [-3.41, 3.41, 12.49], [-4.7, 4.7, 13.74], [-2.11, 2.11, 13.74], [-0.0, 10.22, 14.49], [3.41, 6.81, 14.49], [-1.29, 5.52, 15.24], [1.29, 8.11, 15.24], [-3.41, 3.41, 16.49], [0.0, 6.81, 16.49], [-1.29, 1.29, 17.74], [1.29, 12.33, 17.74], [3.41, 6.81, 18.49], [-0.0, 10.22, 18.49], [2.11, 8.93, 19.24], [-2.11, 4.7, 19.24], [0.0, 6.81, 20.49], [-3.41, 3.41, 20.49], [2.11, 11.51, 21.75], [-2.11, 2.11, 21.75], [-0.0, 10.22, 22.49], [3.41, 6.81, 22.49], [-1.29, 5.52, 23.24], [1.29, 8.11, 23.24], [-3.41, 3.41, 24.5], [0.0, 6.81, 24.5], [5.5, 8.1, 25.74], [-5.5, 5.52, 25.73], [3.4, 6.83, 26.71], [0.02, 10.21, 26.39], [2.09, 8.95, 27.34], [-2.09, 4.67, 27.34], [0.0, 6.8, 28.43], [3.4, 10.22, 28.62], [-4.72, 4.82, 29.73], [4.72, 8.8, 29.73], [3.53, 6.7, 30.03], [-4.61, 7.46, 53.3], [-2.1, 6.23, 53.27], [-1.99, 6.16, 50.51], [-4.75, 7.55, 50.55], [-4.71, 7.52, 47.41], [-1.99, 6.16, 47.41], [-1.99, 6.16, 44.46], [-4.71, 7.52, 44.46], [-4.71, 7.52, 41.5], [-1.99, 6.16, 41.5], [-1.99, 6.16, 38.55], [-4.71, 7.52, 38.55], [-4.73, 7.56, 35.42], [-1.99, 6.19, 35.48], [-1.96, 5.97, 32.75], [-4.78, 7.66, 32.56], [0.84, 4.74, 53.3], [3.35, 3.5, 53.27], [-3.35, 10.25, 50.51], [0.7, 4.82, 50.55], [0.74, 4.8, 47.41], [-3.35, 10.25, 47.41], [-3.35, 10.25, 44.46], [0.74, 4.8, 44.46], [0.74, 4.8, 41.5], [-3.35, 10.25, 41.5], [-3.35, 10.25, 38.55], [0.74, 4.8, 38.55], [0.76, 4.76, 35.49], [-3.34, 10.25, 35.41], [-3.31, 10.1, 32.45], [0.64, 4.96, 32.75], [4.93, 6.1, 53.3], [0.63, 11.68, 53.27], [0.73, 11.61, 50.51], [4.79, 6.18, 50.55], [4.83, 6.16, 47.41], [0.74, 11.61, 47.41], [0.74, 11.61, 44.46], [4.83, 6.16, 44.46], [4.83, 6.16, 41.5], [0.74, 11.61, 41.5], [0.74, 11.61, 38.55], [4.83, 6.16, 38.55], [4.85, 6.12, 35.4], [0.74, 11.63, 35.49], [0.81, 11.47, 32.65], [4.92, 6.23, 32.57], [-3.25, 3.37, 53.3], [-0.73, 2.14, 53.27], [-0.63, 2.08, 50.51], [-3.38, 3.46, 50.55], [-3.35, 3.43, 47.41], [-0.62, 2.07, 47.41], [-0.62, 2.07, 44.46], [-3.35, 3.43, 44.46], [-3.35, 3.43, 41.5], [-0.62, 2.07, 41.5], [-0.62, 2.07, 38.55], [-3.35, 3.43, 38.55], [-3.35, 3.43, 35.54], [-0.62, 2.07, 35.47], [-0.73, 2.03, 32.63], [-3.32, 3.5, 32.83], [-0.52, 8.82, 53.3], [1.99, 7.59, 53.27], [2.1, 7.53, 50.51], [-0.66, 8.91, 50.55], [-0.62, 8.88, 47.41], [2.1, 7.52, 47.41], [2.1, 7.52, 44.46], [-0.62, 8.88, 44.46], [-0.62, 8.88, 41.5], [2.1, 7.52, 41.5], [2.1, 7.52, 38.55], [-0.62, 8.88, 38.55], [-0.65, 8.92, 35.49], [2.12, 7.53, 35.47], [2.0, 7.48, 32.75], [-0.51, 8.93, 32.74]], "relaxed_positions_A": [[-0.01, 3.42, 7.28], [-1.28, 12.24, 7.18], [1.26, 1.41, 7.19], [3.41, 3.41, 8.62], [-0.01, 0.01, 8.36], [-1.31, 8.07, 9.69], [1.31, 5.57, 9.67], [-3.41, 6.81, 10.49], [-0.0, 10.23, 10.38], [2.09, 2.12, 11.26], [-2.1, 11.51, 11.26], [0.0, 0.0, 12.49], [3.41, 3.41, 12.49], [2.11, 4.7, 13.74], [-2.11, 8.93, 13.74], [0.0, 3.41, 14.49], [-3.41, 6.81, 14.49], [5.52, 5.52, 15.24], [1.29, 1.29, 15.24], [3.41, 3.41, 16.49], [0.0, 0.0, 16.49], [-1.29, 8.11, 17.74], [1.29, 5.52, 17.74], [-3.41, 6.81, 18.49], [0.0, 3.41, 18.49], [2.11, 2.11, 19.24], [-2.11, 11.51, 19.24], [0.0, 0.0, 20.49], [3.41, 3.41, 20.49], [2.11, 4.7, 21.75], [-2.11, 8.93, 21.75], [0.0, 3.41, 22.49], [-3.41, 6.81, 22.49], [5.52, 5.52, 23.24], [1.29, 1.29, 23.24], [3.41, 3.41, 24.5], [0.0, 0.0, 24.5], [-1.3, 8.09, 25.76], [1.3, 5.53, 25.76], [-3.39, 6.77, 26.72], [0.0, 3.41, 26.37], [2.11, 2.11, 27.23], [-2.1, 11.51, 27.24], [-6.81, 6.81, 28.4], [-3.4, 10.21, 28.5], [2.13, 4.67, 29.77], [-2.1, 8.91, 29.74], [-3.53, 6.95, 30.1], [-0.01, 10.23, 7.28], [-1.28, 5.43, 7.18], [1.26, 8.23, 7.19], [-3.41, 3.41, 8.62], [-0.01, 6.82, 8.36], [5.5, 8.07, 9.69], [-5.5, 5.57, 9.67], [3.4, 6.81, 10.49], [-0.0, 3.41, 10.38], [2.09, 8.93, 11.26], [-2.1, 4.7, 11.26], [0.0, 6.81, 12.49], [-3.41, 3.41, 12.49], [-4.7, 4.7, 13.74], [-2.11, 2.11, 13.74], [0.0, 10.22, 14.49], [3.41, 6.81, 14.49], [-1.29, 5.52, 15.24], [1.29, 8.11, 15.24], [-3.41, 3.41, 16.49], [0.0, 6.81, 16.49], [-1.29, 1.29, 17.74], [1.29, 12.33, 17.74], [3.41, 6.81, 18.49], [0.0, 10.22, 18.49], [2.11, 8.93, 19.24], [-2.11, 4.7, 19.24], [0.0, 6.81, 20.49], [-3.41, 3.41, 20.49], [2.11, 11.51, 21.75], [-2.11, 2.11, 21.75], [0.0, 10.22, 22.49], [3.41, 6.81, 22.49], [-1.29, 5.52, 23.24], [1.29, 8.11, 23.24], [-3.41, 3.41, 24.5], [0.0, 6.81, 24.5], [5.51, 8.1, 25.74], [-5.51, 5.52, 25.74], [3.4, 6.84, 26.74], [-0.0, 10.22, 26.37], [2.08, 8.96, 27.31], [-2.08, 4.66, 27.32], [0.01, 6.8, 28.46], [3.4, 10.22, 28.61], [-4.7, 4.83, 29.73], [4.68, 8.78, 29.73], [3.52, 6.65, 30.06], [-4.6, 7.48, 53.25], [-2.09, 6.25, 53.22], [-1.99, 6.18, 50.46], [-4.74, 7.57, 50.5], [-4.71, 7.54, 47.37], [-1.98, 6.18, 47.37], [-1.98, 6.18, 44.41], [-4.71, 7.54, 44.41], [-4.71, 7.54, 41.46], [-1.98, 6.18, 41.46], [-1.98, 6.18, 38.5], [-4.71, 7.54, 38.5], [-4.74, 7.54, 35.41], [-2.0, 6.22, 35.44], [-1.98, 5.97, 32.71], [-4.77, 7.68, 32.51], [0.85, 4.76, 53.25], [3.36, 3.52, 53.22], [-3.35, 10.27, 50.46], [0.71, 4.84, 50.5], [0.74, 4.82, 47.37], [-3.35, 10.27, 47.37], [-3.35, 10.27, 44.41], [0.74, 4.82, 44.41], [0.74, 4.82, 41.46], [-3.35, 10.27, 41.46], [-3.35, 10.27, 38.5], [0.74, 4.82, 38.5], [0.77, 4.74, 35.48], [-3.34, 10.28, 35.37], [-3.36, 10.14, 32.43], [0.66, 4.97, 32.71], [4.93, 6.12, 53.25], [0.63, 11.7, 53.22], [0.74, 11.63, 50.46], [4.8, 6.2, 50.5], [4.83, 6.18, 47.37], [0.74, 11.63, 47.37], [0.74, 11.63, 44.41], [4.83, 6.18, 44.41], [4.83, 6.18, 41.46], [0.74, 11.63, 41.46], [0.74, 11.63, 38.5], [4.83, 6.18, 38.5], [4.85, 6.11, 35.39], [0.74, 11.66, 35.47], [0.79, 11.48, 32.63], [4.96, 6.22, 32.5], [-3.24, 3.39, 53.25], [-0.73, 2.16, 53.22], [-0.62, 2.1, 50.46], [-3.38, 3.48, 50.5], [-3.35, 3.45, 47.37], [-0.62, 2.09, 47.37], [-0.62, 2.09, 44.41], [-3.35, 3.45, 44.41], [-3.35, 3.45, 41.46], [-0.62, 2.09, 41.46], [-0.62, 2.09, 38.5], [-3.35, 3.45, 38.5], [-3.35, 3.41, 35.52], [-0.62, 2.09, 35.46], [-0.73, 2.03, 32.61], [-3.31, 3.51, 32.8], [-0.52, 8.84, 53.25], [2.0, 7.61, 53.22], [2.1, 7.55, 50.46], [-0.65, 8.93, 50.5], [-0.62, 8.9, 47.37], [2.1, 7.54, 47.37], [2.1, 7.54, 44.41], [-0.62, 8.9, 44.41], [-0.62, 8.9, 41.46], [2.1, 7.54, 41.46], [2.1, 7.54, 38.5], [-0.62, 8.9, 38.5], [-0.67, 8.9, 35.48], [2.12, 7.54, 35.45], [1.96, 7.51, 32.72], [-0.5, 8.93, 32.7]], "largest_force_eV_per_A": 0.06}, "notes_on_the_results": {"warnings": ["Ag₂BaGeS₄'s bare levels, and so the dipole, are those of its partly filled plane, and may be far from a real surface's. So may the line-up, where the crystals hardly bond.", "Spin–orbit coupling may close or invert PbS's gap, so its edges may be out by a few tenths of an eV.", "The comparison with measurements had no search of the whole zone, and took every spin–orbit shift from r²SCAN, so it doesn't test how the edges of PbS are found here."]}, "run_times": ["structure search with the learned potential PET-MAD and D3 (176 atoms): 212 s on 16 vCPUs (AMD EPYC).", "r²SCAN+rVV10 potentials and edges of a bulk crystal in our DFT code, 2 runs (2 to 8 atoms): 5 s each on 16 vCPUs (AMD EPYC).", "HSE06 band edges of a bulk crystal in our DFT code, 2 runs (2 to 8 atoms): 8 to 12 s each on 16 vCPUs (AMD EPYC).", "r²SCAN+rVV10 relaxation of a slab in our DFT code, 3 runs (80 to 176 atoms): 31 to 394 s each on 16 vCPUs (AMD EPYC).", "r²SCAN+rVV10 single point of a slab in our DFT code, 3 runs (80 to 176 atoms): 34 to 219 s each on 16 vCPUs (AMD EPYC).", "HSE06 band edges of Ag₂BaGeS₄, at listed points and over the zone, in our DFT code (8 atoms): 15 s on 16 vCPUs (AMD EPYC).", "HSE06 band edges of PbS, at listed points and over the zone, in our DFT code (2 atoms): 9 s on 16 vCPUs (AMD EPYC).", "HSE06 band edges of PbS over the zone, without and with spin–orbit coupling, each started from r²SCAN, in our DFT code (2 atoms): 54 s on 16 vCPUs (Intel Xeon)."]}